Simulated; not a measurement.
{"subject": "Diffusion of As in place of Si, with one Si vacancy, at charge 0, along the Σ5 (001) twist boundary of Si (diamond)", "series": ["Vacancies, alone or with a guest, diffusing along the Σ5 (001) twist boundary of Si (diamond), in which the moving element or its charge changes", "Diffusion of As in place of Si, with one Si vacancy, at charge 0, along grain boundaries of Si (diamond), in which the boundary changes"], "method": "Plane-wave PAW r²SCAN, at a cutoff of 390 eV, with no spin–orbit coupling, zero-point energy, tunnelling or entropy. The periodic cell has 252 sites and one defect, 12.2 Å from its images. Its size is fixed, as are the atoms at its second boundary, 15.7 Å away on one side and 18.2 Å on the other side. The perfect crystal's cell has 216 sites, and meshes that are about as dense. A learned potential proposed the defect's forms and the hops between them, some of several atoms at once, within about 4.5 Å of the boundary. An optimiser of ours then relaxed on r²SCAN's forces the forms that might be lowest, and the forms and saddles of the lowest routes, aiming at 0.03 eV/Å, on 4 k-points and with a Gaussian smearing of 0.01 eV. It passed by those of the host's hops that the potential, corrected by the case's DFT results, put about 0.3 eV or more under their route's top. For some lesser hop it found only a path that stays under the route's top, and no saddle. Hops in which atoms pass from site to site in a ring round the cell were left out. Each relaxed hop was traced from end to end, in steps that move no atom by more than about 0.7 Å, so a short one may have no points but its ends and its top. No frequencies were calculated. Each energy is a single point on 4 k-points, with a search for lower electronic states, extrapolated from a smearing of 0.01 eV. In the hybrids that search is the program's lighter one. The other methods are such single points on r²SCAN's deciding structures, on 4 k-points, scaled to their own volume of Si: HSE06 (300 eV, lengths × 0.999), DD-PBE0 (300 eV, lengths × 1.0024) and PBEsol (300 eV, lengths × 0.9978). Lengths, charges and moments are r²SCAN's. DD-PBE0 is a dielectric-dependent hybrid, whose share of exact exchange, 0.085, is one over r²SCAN's electronic permittivity of the host. Levels are means over the k-points, counted from the perfect crystal's valence edge. One with little share near the defect is the host's. A route is a chain of hops that carries As on without end, at least partly along the named direction, and its migration barrier is its highest point over that defect's lowest form. A guest and its vacancy or extra atom travel together, within about half the cell's width, so routes on which they part are left out. Each migration barrier counts from the lowest state in its own cell, so where the boundary binds the mover it can have a higher one than the crystal and still carry more.", "known_errors": "In random cases with a gap, a second search, twice as hard and on another potential, changed the easiest direction's value by 0.14 eV on average (10% of the mean value), and by over 0.1 eV in 2 of 12, and the other direction's by 0.05 eV on average (3% of the mean value), and by over 0.1 eV in 1 of 10. In tests, mostly of metals' grain boundaries, a new search in a cell of about twice the area changed the easiest direction's value by 0.15 eV on average (8% of the mean value), and by over 0.1 eV in 7 of 12, and the other direction's by 0.13 eV on average (6% of the mean value), and by over 0.1 eV in 3 of 11. One ordered boundary or interface at 0 K isn't a real one, which is more disordered and has many routes.", "lab_check": "Too few measurements could be compared to pass or fail our migration barriers in semiconductors. The mean error of r²SCAN was 1.39 eV for 5 activation energies of guests in polycrystalline Si, two of them of one guest (51% of their size, with 4 of ours too low). A dopant's measured one includes the cost of forming the defect that carries it, which a migration barrier doesn't. Counted instead from the dopant on its site, as we did only afterwards, As's two values are 30 and 33% too low.", "clean_boundary": {"method": "r²SCAN", "crystal": "diamond", "sigma": 5, "disorientation_deg": 36.87, "energy_J_m2": 0.833, "excess_volume_A": -0.2, "work_of_separation_J_m2": 2.68, "roomiest_hole_radius_A": 2.56, "roomiest_hole_radius_in_the_bulk_A": 2.36, "repeat_in_coincidence_cells": 1, "found_by": "A search of 7,243 trials on interatomic potentials, ranked by the learned PET-MAD, varied the grains' slide, the boundary's number of atoms and its repeat, at the crystal's composition. r²SCAN relaxed the lowest candidates, and this is the lowest of those that ended soundly, or the simplest that ties with it. Another form lies within 3% of its energy."}, "gap_of_the_perfect_crystal_eV": {"r²SCAN": 0.77, "HSE06": 1.13, "DD-PBE0": 0.99, "PBEsol": 0.47}, "doubts": ["Some of these results are doubtful; see the notes after them."], "in_the_perfect_crystal": [{"defect": "As in place of Si, with one Si vacancy", "searched": {"PET-MAD": {"starts": 13, "forms": 4, "paths": 10}, "r²SCAN": {"forms": 3, "paths": 3, "further_tops_looked_at": 8}}, "forms": [{"form": "A", "As": {"neighbours_A": {"Si": [2.4, 2.4, 2.41]}, "next_atom_beyond_those_A": 3.55, "Voronoi_volume_A3": 24.2, "from_the_nearest_Si_site_A": 0.16, "Bader_charge_e": -0.92, "moment_muB": 0.02}, "emptiest_Si_site_before_it_was_emptied": {"neighbours_A": {"Si": [2.36, 2.36, 2.36, 2.36]}, "next_atom_beyond_those_A": 3.85, "Voronoi_volume_A3": 20.2}, "nearest_atom_to_that_site_now_A": 2.03, "As_to_that_A": 2.2, "levels": {"r²SCAN": {"highest_filled": {"eV": 0.03, "share_near_the_defect": 0.31}, "lowest_empty": {"eV": 0.67, "share_near_the_defect": 0.38}, "cell_moment_muB": 1.0}, "HSE06": {"highest_filled": {"eV": 0.08, "share_near_the_defect": 0.34}, "lowest_empty": {"eV": 1.01, "share_near_the_defect": 0.39}, "cell_moment_muB": 1.0}}, "over_the_lowest_form_eV": {"r²SCAN": 0.0}}, {"form": "B", "As": {"neighbours_A": {"Si": [2.4, 2.41, 2.42, 2.42]}, "next_atom_beyond_those_A": 3.72, "Voronoi_volume_A3": 21.1, "from_the_nearest_Si_site_A": 0.06, "Bader_charge_e": -1.19, "moment_muB": 0.0}, "emptiest_Si_site_before_it_was_emptied": {"neighbours_A": {"Si": [2.36, 2.36, 2.36, 2.36]}, "next_atom_beyond_those_A": 3.85, "Voronoi_volume_A3": 20.2}, "nearest_atom_to_that_site_now_A": 1.93, "As_to_that_A": 3.87, "levels": {"r²SCAN": {"highest_filled": {"eV": 0.18, "share_near_the_defect": 0.41}, "lowest_empty": {"eV": 0.69, "share_near_the_defect": 0.36}, "cell_moment_muB": 1.0}}, "over_the_lowest_form_eV": {"r²SCAN": 1.01}}, {"form": "C", "As": {"neighbours_A": {"Si": [2.42, 2.42, 2.43, 2.43]}, "next_atom_beyond_those_A": 3.84, "Voronoi_volume_A3": 21.4, "from_the_nearest_Si_site_A": 0.02, "Bader_charge_e": -1.21, "moment_muB": 0.0}, "emptiest_Si_site_before_it_was_emptied": {"neighbours_A": {"Si": [2.36, 2.36, 2.36, 2.36]}, "next_atom_beyond_those_A": 3.85, "Voronoi_volume_A3": 20.2}, "nearest_atom_to_that_site_now_A": 2.11, "As_to_that_A": 4.5, "levels": {"r²SCAN": {"highest_filled": {"eV": 0.19, "share_near_the_defect": 0.37}, "lowest_empty": {"eV": 0.77, "share_near_the_defect": 0.38}, "cell_moment_muB": 3.0}}, "over_the_lowest_form_eV": {"r²SCAN": 1.04}}], "main_hops": [{"hop": 1, "between_forms": ["A", "A"], "atoms_that_move_A": [["As", 2.04]], "As_at_the_top": {"neighbours_A": {"Si": [2.78, 2.79, 2.83, 2.83, 2.86, 2.86]}, "next_atom_beyond_those_A": 3.99, "Voronoi_volume_A3": 22.7, "Bader_charge_e": -0.28, "moment_muB": -0.02}, "levels": {"r²SCAN": {"highest_filled": {"eV": 0.05, "share_near_the_defect": 0.31}, "lowest_empty": {"eV": 0.41, "share_near_the_defect": 0.45}, "cell_moment_muB": -1.0}}, "top_over_its_two_ends_eV": {"r²SCAN": [1.08, 1.08]}, "top_over_the_lowest_form_eV": {"r²SCAN": 1.08}}, {"hop": 2, "between_forms": ["B", "A"], "atoms_that_move_A": [["Si", 1.73]], "Si_at_the_top": {"neighbours_A": {"Si": [2.42, 2.51], "As": [2.45]}, "next_atom_beyond_those_A": 2.98, "Voronoi_volume_A3": 22.0, "Bader_charge_e": 0.27, "moment_muB": -0.0}, "levels": {"r²SCAN": {"highest_filled": {"eV": 0.42, "share_near_the_defect": 0.45}, "lowest_empty": {"eV": 0.64, "share_near_the_defect": 0.46}}, "HSE06": {"highest_filled": {"eV": 0.36, "share_near_the_defect": 0.44}, "lowest_empty": {"eV": 0.83, "share_near_the_defect": 0.49}, "cell_moment_muB": 1.0}}, "top_over_its_two_ends_eV": {"r²SCAN": [0.12, 1.13]}, "top_over_the_lowest_form_eV": {"r²SCAN": 1.13}}, {"hop": 3, "between_forms": ["B", "C"], "atoms_that_move_A": [["Si", 1.69]], "Si_at_the_top": {"neighbours_A": {"Si": [2.4, 2.45, 2.46]}, "next_atom_beyond_those_A": 3.09, "Voronoi_volume_A3": 21.7, "Bader_charge_e": 0.15, "moment_muB": -0.09}, "levels": {"r²SCAN": {"highest_filled": {"eV": 0.22, "share_near_the_defect": 0.46}, "lowest_empty": {"eV": 0.71, "share_near_the_defect": 0.48}, "cell_moment_muB": -1.0}, "HSE06": {"highest_filled": {"eV": 0.31, "share_near_the_defect": 0.49}, "lowest_empty": {"eV": 1.03, "share_near_the_defect": 0.5}, "cell_moment_muB": 1.0}}, "top_over_its_two_ends_eV": {"r²SCAN": [0.13, 0.09]}, "top_over_the_lowest_form_eV": {"r²SCAN": 1.14}}], "lowest_route_in_any_direction": {"hops_in_a_repeat": 18, "repeat_A": 3.85, "highest_hop": 3, "migration_barrier_eV": {"r²SCAN": 1.14, "HSE06": 1.17, "DD-PBE0": 1.11, "PBEsol": 0.97}}}], "at_the_boundary": [{"defect": "As in place of Si, with one Si vacancy", "searched": {"PET-MAD": {"starts": 421, "forms": 348, "paths": 294}, "r²SCAN": {"forms": 52, "paths": 23, "further_tops_looked_at": 7}}, "forms": [{"form": "A", "As": {"height_A": 0.32, "neighbours_A": {"Si": [2.35, 2.38, 2.4]}, "next_atom_beyond_those_A": 3.28, "Voronoi_volume_A3": 23.9, "from_the_nearest_Si_site_A": 0.59, "moment_muB": 0.02}, "emptiest_Si_site_before_it_was_emptied": {"height_A": 0.94, "neighbours_A": {"Si": [2.29, 2.34, 2.35, 2.36]}, "next_atom_beyond_those_A": 3.23, "Voronoi_volume_A3": 19.4}, "nearest_atom_to_that_site_now_A": 1.77, "As_to_that_A": 2.04, "host_atoms_well_off_their_sites": 3, "levels": {"r²SCAN": {"highest_filled": {"eV": -0.15, "share_near_the_defect": 0.37}, "lowest_empty": {"eV": 0.68, "share_near_the_defect": 0.41}, "cell_moment_muB": 1.0}, "HSE06": {"highest_filled": {"eV": -0.08, "share_near_the_defect": 0.4}, "lowest_empty": {"eV": 1.0, "share_near_the_defect": 0.43}, "cell_moment_muB": 1.0}}, "over_the_lowest_form_eV": {"r²SCAN": 0.0}}, {"form": "B", "As": {"height_A": 0.55, "neighbours_A": {"Si": [2.34, 2.34, 2.39]}, "next_atom_beyond_those_A": 3.14, "Voronoi_volume_A3": 21.9, "from_the_nearest_Si_site_A": 0.13, "moment_muB": 0.0}, "emptiest_Si_site_before_it_was_emptied": {"height_A": 0.94, "neighbours_A": {"Si": [2.29, 2.34, 2.35, 2.36]}, "next_atom_beyond_those_A": 3.23, "Voronoi_volume_A3": 19.4}, "nearest_atom_to_that_site_now_A": 1.33, "As_to_that_A": 2.26, "host_atoms_well_off_their_sites": 1, "levels": {"r²SCAN": {"highest_filled": {"eV": -0.15, "share_near_the_defect": 0.06}, "lowest_empty": {"eV": 0.57, "share_near_the_defect": 0.14}, "cell_moment_muB": 1.0}}, "over_the_lowest_form_eV": {"r²SCAN": 0.19}}, {"form": "C", "As": {"height_A": 0.83, "neighbours_A": {"Si": [2.32, 2.37, 2.38]}, "next_atom_beyond_those_A": 3.02, "Voronoi_volume_A3": 22.4, "from_the_nearest_Si_site_A": 0.12, "moment_muB": -0.01}, "emptiest_Si_site_before_it_was_emptied": {"height_A": 0.56, "neighbours_A": {"Si": [2.29, 2.31, 2.34, 2.36]}, "next_atom_beyond_those_A": 3.23, "Voronoi_volume_A3": 19.1}, "nearest_atom_to_that_site_now_A": 1.57, "As_to_that_A": 2.27, "host_atoms_well_off_their_sites": 1, "levels": {"r²SCAN": {"highest_filled": {"eV": 0.05, "share_near_the_defect": 0.36}, "lowest_empty": {"eV": 0.44, "share_near_the_defect": 0.39}, "cell_moment_muB": -1.0}}, "over_the_lowest_form_eV": {"r²SCAN": 0.5}}, {"form": "D", "As": {"height_A": 0.0, "neighbours_A": {"Si": [2.38, 2.39, 2.42]}, "next_atom_beyond_those_A": 3.52, "Voronoi_volume_A3": 24.7, "from_the_nearest_Si_site_A": 0.17, "moment_muB": 0.04}, "emptiest_Si_site_before_it_was_emptied": {"height_A": 1.57, "neighbours_A": {"Si": [2.33, 2.34, 2.35, 2.36]}, "next_atom_beyond_those_A": 3.6, "Voronoi_volume_A3": 20.1}, "nearest_atom_to_that_site_now_A": 2.01, "As_to_that_A": 2.2, "levels": {"r²SCAN": {"highest_filled": {"eV": -0.09, "share_near_the_defect": 0.35}, "lowest_empty": {"eV": 0.68, "share_near_the_defect": 0.41}, "cell_moment_muB": 1.0}}, "over_the_lowest_form_eV": {"r²SCAN": 0.8}}, {"form": "E", "As": {"height_A": 0.96, "neighbours_A": {"Si": [2.34, 2.38, 2.39, 2.41]}, "next_atom_beyond_those_A": 3.25, "Voronoi_volume_A3": 20.5, "from_the_nearest_Si_site_A": 0.04, "moment_muB": 0.01}, "emptiest_Si_site_before_it_was_emptied": {"height_A": 0.83, "neighbours_A": {"Si": [2.29, 2.34, 2.35, 2.36]}, "next_atom_beyond_those_A": 3.22, "Voronoi_volume_A3": 19.4}, "nearest_atom_to_that_site_now_A": 1.32, "As_to_that_A": 3.69, "host_atoms_well_off_their_sites": 1, "levels": {"r²SCAN": {"highest_filled": {"eV": -0.14, "share_near_the_defect": 0.31}, "lowest_empty": {"eV": 0.49, "share_near_the_defect": 0.41}, "cell_moment_muB": 1.0}}, "over_the_lowest_form_eV": {"r²SCAN": 1.03}}, {"form": "F", "As": {"height_A": 1.55, "neighbours_A": {"Si": [2.36, 2.38, 2.41]}, "next_atom_beyond_those_A": 3.54, "Voronoi_volume_A3": 24.4, "from_the_nearest_Si_site_A": 0.22, "moment_muB": 0.02}, "emptiest_Si_site_before_it_was_emptied": {"height_A": 0.06, "neighbours_A": {"Si": [2.35, 2.35, 2.36, 2.36]}, "next_atom_beyond_those_A": 3.64, "Voronoi_volume_A3": 20.4}, "nearest_atom_to_that_site_now_A": 1.98, "As_to_that_A": 2.21, "levels": {"r²SCAN": {"highest_filled": {"eV": -0.12, "share_near_the_defect": 0.33}, "lowest_empty": {"eV": 0.58, "share_near_the_defect": 0.37}, "cell_moment_muB": 1.0}}, "over_the_lowest_form_eV": {"r²SCAN": 1.63}}, {"form": "G", "As": {"height_A": 0.99, "neighbours_A": {"Si": [2.34, 2.39, 2.4, 2.42]}, "next_atom_beyond_those_A": 3.23, "Voronoi_volume_A3": 20.4, "from_the_nearest_Si_site_A": 0.06, "moment_muB": 0.0}, "emptiest_Si_site_before_it_was_emptied": {"height_A": 2.89, "neighbours_A": {"Si": [2.33, 2.33, 2.4, 2.43]}, "next_atom_beyond_those_A": 3.44, "Voronoi_volume_A3": 20.8}, "nearest_atom_to_that_site_now_A": 2.0, "As_to_that_A": 4.28, "levels": {"r²SCAN": {"highest_filled": {"eV": 0.35, "share_near_the_defect": 0.42}, "lowest_empty": {"eV": 0.8, "share_near_the_defect": 0.34}, "cell_moment_muB": 1.0}}, "over_the_lowest_form_eV": {"r²SCAN": 1.74}}], "main_hops": [{"hop": 1, "between_forms": ["one that isn't listed", "one that isn't listed"], "atoms_that_move_A": [["As", 2.18], ["Si", 1.3]], "As_at_the_top": {"height_A": 0.17, "neighbours_A": {"Si": [2.5, 2.52, 2.67, 2.91, 2.95, 3.1]}, "next_atom_beyond_those_A": 3.18, "Voronoi_volume_A3": 20.9, "moment_muB": 0.05}, "levels": {"r²SCAN": {"highest_filled": {"eV": -0.0, "share_near_the_defect": 0.47}, "lowest_empty": {"eV": 0.46, "share_near_the_defect": 0.5}, "cell_moment_muB": 1.0}}, "top_over_the_lowest_form_eV": {"r²SCAN": 2.18}}, {"hop": 2, "between_forms": ["B", "C"], "atoms_that_move_A": [["As", 2.17], ["Si", 1.24]], "As_at_the_top": {"height_A": 0.05, "neighbours_A": {"Si": [2.5, 2.52, 2.67, 2.91, 2.95, 3.1]}, "next_atom_beyond_those_A": 3.18, "Voronoi_volume_A3": 20.9, "moment_muB": 0.05}, "levels": {"r²SCAN": {"highest_filled": {"eV": 0.01, "share_near_the_defect": 0.47}, "lowest_empty": {"eV": 0.46, "share_near_the_defect": 0.5}, "cell_moment_muB": 1.0}}, "top_over_its_two_ends_eV": {"r²SCAN": [1.99, 1.68]}, "top_over_the_lowest_form_eV": {"r²SCAN": 2.18}}, {"hop": 3, "between_forms": ["one that isn't listed", "one that isn't listed"], "atoms_that_move_A": [["Si", 2.22], ["Si", 1.0]], "Si_at_the_top": {"height_A": 2.43, "neighbours_A": {"Si": [2.4, 2.45, 2.47, 2.69]}, "next_atom_beyond_those_A": 3.26, "Voronoi_volume_A3": 21.2, "moment_muB": 0.01}, "levels": {"r²SCAN": {"highest_filled": {"eV": -0.11, "share_near_the_defect": 0.44}, "lowest_empty": {"eV": 0.28, "share_near_the_defect": 0.48}, "cell_moment_muB": 1.0}, "HSE06": {"highest_filled": {"eV": -0.05, "share_near_the_defect": 0.48}, "lowest_empty": {"eV": 0.57, "share_near_the_defect": 0.51}, "cell_moment_muB": 1.0}}, "top_over_the_lowest_form_eV": {"r²SCAN": 2.19}}, {"hop": 4, "between_forms": ["G", "E"], "atoms_that_move_A": [["Si", 2.22], ["Si", 1.0]], "Si_at_the_top": {"height_A": 2.31, "neighbours_A": {"Si": [2.4, 2.46, 2.47, 2.68]}, "next_atom_beyond_those_A": 3.25, "Voronoi_volume_A3": 21.1, "moment_muB": 0.01}, "levels": {"r²SCAN": {"highest_filled": {"eV": -0.11, "share_near_the_defect": 0.42}, "lowest_empty": {"eV": 0.28, "share_near_the_defect": 0.48}, "cell_moment_muB": 1.0}, "HSE06": {"highest_filled": {"eV": -0.05, "share_near_the_defect": 0.47}, "lowest_empty": {"eV": 0.57, "share_near_the_defect": 0.51}, "cell_moment_muB": 1.0}}, "top_over_its_two_ends_eV": {"r²SCAN": [0.45, 1.16]}, "top_over_the_lowest_form_eV": {"r²SCAN": 2.19}}, {"hop": 5, "between_forms": ["F", "D"], "atoms_that_move_A": [["As", 2.06]], "As_at_the_top": {"height_A": 0.85, "neighbours_A": {"Si": [2.5, 2.7, 2.71, 2.79, 2.94, 3.26]}, "next_atom_beyond_those_A": 3.63, "Voronoi_volume_A3": 22.7, "moment_muB": 0.04}, "levels": {"r²SCAN": {"highest_filled": {"eV": -0.08, "share_near_the_defect": 0.33}, "lowest_empty": {"eV": 0.34, "share_near_the_defect": 0.43}, "cell_moment_muB": 1.0}, "HSE06": {"highest_filled": {"eV": -0.0, "share_near_the_defect": 0.36}, "lowest_empty": {"eV": 0.63, "share_near_the_defect": 0.45}, "cell_moment_muB": 1.0}}, "top_over_its_two_ends_eV": {"r²SCAN": [0.96, 1.78]}, "top_over_the_lowest_form_eV": {"r²SCAN": 2.58}}], "lowest_route_along_[310]": {"hops_in_a_repeat": 18, "repeat_A": {"[310]": 8.61, "[-130]": 0.0}, "highest_hop": 4, "migration_barrier_eV": {"r²SCAN": 2.19, "HSE06": 2.21, "DD-PBE0": 2.04, "PBEsol": 1.75}}, "lowest_route_along_[-130]": {"hops_in_a_repeat": 27, "repeat_A": {"[310]": 0.0, "[-130]": 8.61}, "highest_hop": 5, "migration_barrier_eV": {"r²SCAN": 2.58, "HSE06": 2.72, "DD-PBE0": 2.38, "PBEsol": 1.96}}}], "result": {"in the perfect crystal": {"migration_barrier_eV": {"r²SCAN": 1.14, "HSE06": 1.17, "DD-PBE0": 1.11, "PBEsol": 0.97}}, "along [310]": {"migration_barrier_eV": {"r²SCAN": 2.19, "HSE06": 2.21, "DD-PBE0": 2.04, "PBEsol": 1.75}}, "along [-130]": {"migration_barrier_eV": {"r²SCAN": 2.58, "HSE06": 2.72, "DD-PBE0": 2.38, "PBEsol": 1.96}}, "segregation_energy_eV_negative_if_bound": {"r²SCAN": -2.06, "HSE06": -2.15, "DD-PBE0": -1.98, "PBEsol": -1.75}, "easiest_top_over_the_lowest_state_in_the_perfect_crystal_eV": {"r²SCAN": 0.14, "HSE06": 0.06, "DD-PBE0": 0.07, "PBEsol": 0.01}, "easiest_direction_less_the_perfect_crystal_eV": {"r²SCAN": 1.05, "HSE06": 1.04, "DD-PBE0": 0.94, "PBEsol": 0.79}, "agreement": "The methods agree on the sign. In r²SCAN, HSE06, DD-PBE0 and PBEsol the migration barrier is higher along the boundary. They span 0.26 eV, or 25% of the largest.", "with_the_segregation_energy_counted": {"about": "That difference plus the segregation energy is the change in the activation energy of the flux that this defect carries, while it's dilute and in equilibrium with the perfect crystal. A strongly bound one soon fills its sites, and then gains less. Another defect may carry more.", "easiest_direction_less_the_perfect_crystal_eV": {"r²SCAN": -1.0, "HSE06": -1.11, "DD-PBE0": -1.04, "PBEsol": -0.96}, "agreement": "The methods agree on the sign. In r²SCAN, HSE06, DD-PBE0 and PBEsol that flux has a lower activation energy along the boundary. They span 0.15 eV, or 14% of the largest."}, "log10_rates": {"about": "The common logarithm of (kT/h) exp(−E/kT), per second, with that migration barrier as E. The prefactor is assumed, and entropies and correlation are left out, so it may be off by a few powers of ten. It's for a defect that is already there.", "at_400_C": {"easiest direction": {"r²SCAN": -3.2, "HSE06": -3.4, "DD-PBE0": -2.1, "PBEsol": 0.0, "spread": 3.4}, "perfect crystal": {"r²SCAN": 4.6, "HSE06": 4.4, "DD-PBE0": 4.8, "PBEsol": 5.9, "spread": 1.5}}, "at_1000_C": {"easiest direction": {"r²SCAN": 4.8, "HSE06": 4.7, "DD-PBE0": 5.3, "PBEsol": 6.5, "spread": 1.8}, "perfect crystal": {"r²SCAN": 8.9, "HSE06": 8.8, "DD-PBE0": 9.0, "PBEsol": 9.6, "spread": 0.8}}}}, "structures": {"of": "As in place of Si, with one Si vacancy, at the boundary, relaxed in r²SCAN", "cell_A": [[8.6081, 8.6081, 0.0], [-8.6081, 8.6081, 0.0], [1.5371, -4.3035, 33.903]], "boundary_at_z_A": 16.95, "symbols": "Si Si Si Si Si Si Si Si Si Si Si Si Si Si Si Si Si Si Si Si Si Si Si Si Si Si Si Si Si Si Si Si Si Si Si Si Si Si Si Si Si Si Si Si Si Si Si Si Si Si Si Si Si Si Si Si Si Si Si Si Si Si Si Si Si Si Si Si Si Si Si Si Si Si Si Si Si Si Si Si Si Si Si Si Si Si Si Si Si Si Si Si Si Si Si Si Si Si Si Si Si Si Si Si Si Si Si Si Si Si Si Si Si Si Si Si Si Si Si Si Si Si Si Si Si Si Si Si Si Si Si Si Si Si Si Si Si Si Si Si Si Si Si Si Si Si Si Si Si Si Si Si Si Si Si Si Si Si Si Si Si Si Si Si Si Si Si Si Si Si Si Si Si Si Si Si Si Si Si Si Si Si Si Si Si Si Si Si Si Si Si Si Si Si Si Si Si Si Si Si Si Si Si Si Si Si Si Si Si Si Si Si Si Si Si Si Si Si Si Si Si Si Si Si Si Si Si Si Si Si Si Si Si Si Si Si Si Si Si Si Si Si Si Si Si Si Si Si Si Si As", "lowest_form_A": [[1.14, 3.51, 0.18], [2.29, 1.55, 0.42], [5.96, 2.1, 0.69], [6.83, 5.95, 0.91], [0.69, 0.08, 1.31], [4.99, 7.39, 1.31], [3.16, 5.95, 1.7], [4.03, 2.1, 1.92], [7.7, 1.55, 2.19], [0.24, 3.51, 2.43], [1.67, 7.29, 2.92], [7.29, 5.19, 3.05], [3.61, 4.06, 3.06], [4.88, 0.3, 3.14], [6.64, -4.01, 33.38], [7.92, -0.24, 33.46], [4.24, 0.88, 33.46], [9.86, 2.98, 33.59], [1.14, 12.12, 0.18], [2.29, 10.16, 0.42], [5.96, 10.71, 0.69], [6.83, 14.56, 0.91], [0.69, 8.69, 1.31], [4.99, 16.0, 1.31], [3.16, 14.56, 1.7], [4.03, 10.7, 1.92], [7.7, 10.16, 2.19], [0.24, 12.12, 2.43], [1.67, 15.9, 2.92], [7.29, 13.79, 3.05], [3.61, 12.67, 3.06], [4.88, 8.9, 3.14], [6.64, 4.6, 33.38], [7.92, 8.37, 33.46], [4.24, 9.49, 33.46], [9.86, 11.59, 33.59], [1.78, 3.25, 4.25], [6.73, 1.14, 4.28], [5.37, 4.72, 4.36], [8.67, 6.45, 4.38], [3.23, -0.5, 4.46], [2.48, 1.38, 5.63], [7.74, -0.44, 5.67], [4.32, 6.41, 5.7], [6.06, 2.94, 5.69], [0.89, 4.78, 5.77], [4.27, 2.15, 7.01], [6.01, 7.32, 7.04], [0.83, 0.48, 7.05], [7.76, 3.83, 7.07], [2.62, 5.57, 7.1], [6.86, 5.58, 8.37], [1.74, 7.35, 8.37], [5.13, 0.41, 8.38], [3.43, 3.83, 8.43], [8.59, 2.14, 8.47], [8.62, 6.45, 9.68], [5.14, 4.74, 9.74], [3.46, -0.44, 9.79], [6.84, 1.23, 9.77], [1.72, 2.99, 9.83], [5.93, 2.97, 11.05], [0.85, 4.78, 11.11], [7.77, -0.46, 11.17], [2.56, 1.23, 11.19], [4.29, 6.46, 11.12], [7.72, 3.77, 12.26], [2.55, 5.67, 12.49], [4.26, 2.15, 12.51], [0.82, 0.36, 12.56], [6.11, -1.36, 12.58], [5.24, 0.43, 13.82], [8.5, 2.22, 13.83], [3.28, 3.89, 13.81], [1.66, -1.34, 13.98], [6.88, 5.39, 13.65], [3.52, -0.36, 15.17], [5.13, 4.54, 15.01], [1.36, 3.43, 15.16], [6.91, 1.3, 15.3], [8.7, 5.77, 15.1], [4.82, 6.54, 16.1], [5.51, 2.75, 16.54], [3.64, 1.27, 16.93], [8.0, -0.08, 16.89], [1.81, 2.7, 17.32], [2.71, -2.09, 17.61], [6.35, -1.52, 17.78], [8.96, 1.33, 18.52], [5.92, 3.6, 18.73], [2.3, 4.59, 18.66], [3.52, -0.24, 18.76], [8.96, 5.46, 20.04], [5.38, -1.09, 19.88], [3.97, 3.87, 20.05], [7.34, 2.23, 19.96], [1.84, 0.52, 20.08], [1.16, -1.33, 21.34], [6.38, 0.51, 21.26], [4.62, 5.64, 21.41], [2.93, 2.18, 21.35], [8.15, 3.83, 21.47], [2.94, -2.13, 22.66], [8.07, -0.44, 22.61], [6.37, 4.75, 22.72], [4.66, 1.29, 22.67], [1.24, 3.04, 22.74], [8.98, 1.26, 24.01], [3.79, -0.42, 24.03], [5.49, 3.02, 24.05], [7.23, -2.13, 24.01], [2.06, 4.75, 24.09], [7.25, 2.14, 25.37], [5.51, -1.29, 25.38], [8.93, -3.0, 25.4], [2.07, 0.44, 25.41], [3.79, 3.88, 25.43], [6.36, 0.43, 26.73], [8.1, 3.88, 26.74], [9.81, -1.3, 26.75], [4.69, -3.0, 26.76], [2.91, 2.16, 26.79], [8.07, -0.45, 28.08], [2.94, -2.15, 28.08], [4.66, 1.28, 28.12], [6.4, 4.74, 28.12], [9.8, 3.05, 28.13], [8.89, 1.28, 29.41], [3.77, -0.45, 29.46], [5.51, 3.02, 29.46], [2.09, 4.78, 29.49], [7.26, -2.15, 29.52], [2.02, 0.47, 30.74], [7.2, 2.12, 30.82], [5.47, -1.36, 30.83], [3.79, 3.86, 30.84], [9.05, -2.92, 30.89], [8.3, 3.81, 32.06], [2.86, 2.15, 32.14], [6.16, 0.42, 32.15], [4.8, -3.17, 32.23], [9.75, -1.05, 32.27], [1.78, 11.86, 4.25], [6.74, 9.74, 4.28], [5.38, 13.32, 4.36], [8.66, 15.06, 4.38], [3.23, 8.11, 4.46], [2.48, 9.99, 5.63], [7.75, 8.17, 5.68], [4.33, 15.01, 5.68], [6.08, 11.55, 5.68], [0.89, 13.38, 5.77], [4.28, 10.76, 7.0], [6.01, 15.92, 7.02], [0.82, 9.09, 7.04], [7.77, 12.45, 7.07], [2.64, 14.18, 7.08], [6.88, 14.21, 8.38], [1.76, 15.94, 8.37], [5.14, 9.04, 8.39], [3.47, 12.45, 8.41], [8.6, 10.76, 8.47], [8.62, 15.09, 9.72], [5.17, 13.37, 9.74], [3.43, 8.19, 9.77], [6.84, 9.89, 9.78], [1.76, 11.6, 9.77], [5.98, 11.66, 11.09], [0.88, 13.35, 11.05], [7.77, 8.14, 11.08], [2.6, 9.89, 11.16], [4.35, 15.07, 11.16], [7.73, 12.47, 12.41], [2.55, 14.27, 12.46], [4.3, 10.81, 12.5], [0.86, 9.09, 12.55], [6.08, 7.26, 12.43], [5.44, 9.13, 13.71], [8.58, 10.8, 13.79], [3.23, 12.5, 13.81], [1.91, 7.48, 13.9], [6.85, 13.99, 13.95], [3.78, 8.34, 15.01], [5.0, 13.18, 15.12], [1.25, 12.22, 15.12], [6.98, 10.02, 15.27], [8.41, 13.73, 15.77], [1.03, 7.04, 16.03], [4.58, 15.11, 16.32], [5.45, 11.3, 16.49], [3.62, 9.87, 16.85], [7.17, 6.68, 16.74], [1.74, 11.35, 17.25], [2.9, 6.48, 17.45], [6.96, 5.79, 18.84], [7.47, 13.72, 18.02], [8.89, 10.0, 18.55], [5.87, 12.07, 18.64], [2.08, 13.2, 18.68], [3.71, 8.28, 18.66], [9.03, 13.99, 19.82], [5.48, 7.3, 19.95], [3.92, 12.55, 19.95], [7.23, 10.77, 19.98], [2.0, 9.06, 20.0], [1.12, 7.25, 21.21], [6.39, 9.0, 21.29], [4.69, 14.3, 21.28], [2.97, 10.79, 21.29], [8.14, 12.44, 21.35], [2.84, 6.46, 22.68], [8.08, 8.16, 22.7], [6.39, 13.38, 22.64], [4.66, 9.88, 22.65], [1.3, 11.61, 22.74], [8.97, 9.89, 24.04], [3.75, 8.18, 24.02], [5.52, 11.63, 23.99], [7.23, 6.46, 24.07], [2.12, 13.36, 24.06], [7.23, 10.77, 25.37], [5.48, 7.32, 25.38], [8.97, 5.6, 25.39], [2.06, 9.04, 25.41], [3.83, 12.48, 25.41], [6.35, 9.04, 26.72], [8.08, 12.49, 26.75], [9.82, 7.31, 26.74], [4.67, 5.6, 26.77], [2.92, 10.77, 26.78], [8.06, 8.16, 28.07], [2.93, 6.45, 28.09], [4.65, 9.89, 28.12], [6.39, 13.35, 28.14], [9.79, 11.65, 28.14], [8.88, 9.88, 29.41], [3.77, 8.15, 29.46], [5.51, 11.63, 29.47], [2.1, 13.39, 29.48], [7.26, 6.46, 29.5], [2.02, 9.08, 30.74], [7.2, 10.72, 30.82], [5.47, 7.24, 30.83], [3.79, 12.47, 30.84], [9.05, 5.69, 30.89], [8.29, 12.41, 32.06], [2.86, 10.76, 32.14], [6.16, 9.02, 32.15], [4.8, 5.44, 32.23], [9.75, 7.56, 32.26], [8.42, 8.66, 16.63]], "top_of_the_easiest_route_A": [[1.14, 3.51, 0.18], [2.29, 1.55, 0.42], [5.96, 2.1, 0.69], [6.83, 5.95, 0.91], [0.69, 0.08, 1.31], [4.99, 7.39, 1.31], [3.16, 5.95, 1.7], [4.03, 2.1, 1.92], [7.7, 1.55, 2.19], [0.24, 3.51, 2.43], [1.67, 7.29, 2.92], [7.29, 5.19, 3.05], [3.61, 4.06, 3.06], [4.88, 0.3, 3.14], [6.64, -4.01, 33.38], [7.92, -0.24, 33.46], [4.24, 0.88, 33.46], [9.86, 2.98, 33.59], [1.14, 12.12, 0.18], [2.29, 10.16, 0.42], [5.96, 10.71, 0.69], [6.83, 14.56, 0.91], [0.69, 8.69, 1.31], [4.99, 16.0, 1.31], [3.16, 14.56, 1.7], [4.03, 10.7, 1.92], [7.7, 10.16, 2.19], [0.24, 12.12, 2.43], [1.67, 15.9, 2.92], [7.29, 13.79, 3.05], [3.61, 12.67, 3.06], [4.88, 8.9, 3.14], [6.64, 4.6, 33.38], [7.92, 8.37, 33.46], [4.24, 9.49, 33.46], [9.86, 11.59, 33.59], [1.78, 3.24, 4.26], [6.74, 1.13, 4.28], [5.38, 4.71, 4.36], [8.67, 6.45, 4.39], [3.23, -0.5, 4.46], [2.5, 1.38, 5.64], [7.76, -0.44, 5.69], [4.34, 6.41, 5.69], [6.08, 2.94, 5.7], [0.9, 4.77, 5.78], [4.29, 2.14, 7.03], [6.03, 7.32, 7.04], [0.85, 0.48, 7.06], [7.77, 3.83, 7.08], [2.65, 5.57, 7.1], [6.89, 5.58, 8.39], [1.77, 7.33, 8.39], [5.17, 0.42, 8.41], [3.46, 3.84, 8.44], [8.61, 2.14, 8.5], [8.65, 6.45, 9.7], [5.17, 4.74, 9.76], [3.48, -0.44, 9.81], [6.88, 1.24, 9.82], [1.76, 3.0, 9.82], [5.98, 3.01, 11.09], [0.87, 4.75, 11.15], [7.82, -0.49, 11.17], [2.62, 1.27, 11.17], [4.34, 6.45, 11.16], [7.73, 3.82, 12.38], [2.57, 5.65, 12.52], [4.31, 2.17, 12.53], [0.87, 0.44, 12.52], [6.16, -1.38, 12.58], [5.44, 0.5, 13.77], [8.59, 2.16, 13.8], [3.28, 3.88, 13.86], [1.99, -1.08, 13.89], [6.88, 5.39, 13.86], [3.8, -0.26, 15.13], [5.1, 4.52, 15.11], [1.35, 3.41, 15.18], [7.01, 1.32, 15.3], [8.25, 5.08, 15.77], [4.8, 6.37, 16.42], [5.61, 2.73, 16.56], [3.72, 1.29, 16.96], [7.96, -0.13, 16.9], [1.83, 2.66, 17.31], [2.62, -2.11, 17.54], [6.32, -1.56, 17.79], [8.19, 5.13, 19.26], [8.93, 1.28, 18.53], [6.09, 3.55, 18.72], [2.28, 4.53, 18.69], [3.45, -0.27, 18.74], [5.3, -1.16, 19.87], [4.07, 3.88, 19.97], [7.3, 2.09, 20.01], [1.82, 0.51, 20.1], [1.05, -1.37, 21.26], [6.32, 0.4, 21.28], [4.65, 5.69, 21.3], [2.96, 2.21, 21.3], [8.03, 3.9, 21.32], [2.85, -2.13, 22.61], [8.04, -0.48, 22.62], [6.32, 4.77, 22.68], [4.62, 1.28, 22.66], [1.24, 3.04, 22.7], [8.92, 1.31, 23.93], [3.73, -0.43, 24.0], [5.47, 3.03, 24.02], [7.18, -2.16, 24.01], [2.06, 4.76, 24.04], [7.21, 2.16, 25.34], [5.46, -1.3, 25.35], [8.91, -3.0, 25.36], [2.04, 0.44, 25.4], [3.77, 3.88, 25.41], [6.33, 0.43, 26.7], [8.07, 3.88, 26.72], [9.78, -1.28, 26.7], [4.65, -3.0, 26.74], [2.89, 2.16, 26.77], [8.04, -0.45, 28.06], [2.92, -2.15, 28.07], [4.64, 1.28, 28.1], [6.37, 4.75, 28.11], [9.78, 3.05, 28.12], [8.87, 1.28, 29.4], [3.76, -0.45, 29.45], [5.5, 3.03, 29.45], [2.08, 4.79, 29.47], [7.25, -2.14, 29.5], [2.01, 0.48, 30.73], [7.19, 2.12, 30.81], [5.46, -1.36, 30.82], [3.78, 3.87, 30.83], [9.03, -2.92, 30.88], [8.29, 3.81, 32.05], [2.86, 2.15, 32.13], [6.16, 0.42, 32.15], [4.79, -3.17, 32.23], [9.75, -1.05, 32.26], [1.78, 11.85, 4.26], [6.74, 9.74, 4.28], [5.38, 13.32, 4.36], [8.67, 15.06, 4.38], [3.23, 8.11, 4.46], [2.49, 9.98, 5.64], [7.76, 8.17, 5.68], [4.34, 15.02, 5.69], [6.08, 11.54, 5.7], [0.9, 13.38, 5.78], [4.29, 10.75, 7.02], [6.03, 15.92, 7.05], [0.84, 9.08, 7.06], [7.77, 12.44, 7.08], [2.66, 14.17, 7.1], [6.89, 14.19, 8.4], [1.78, 15.94, 8.39], [5.16, 9.03, 8.4], [3.47, 12.45, 8.44], [8.61, 10.75, 8.49], [8.64, 15.05, 9.73], [5.18, 13.35, 9.78], [3.47, 8.17, 9.79], [6.87, 9.87, 9.8], [1.76, 11.61, 9.82], [6.0, 11.62, 11.12], [0.87, 13.38, 11.12], [7.8, 8.12, 11.12], [2.62, 9.87, 11.16], [4.36, 15.06, 11.19], [7.74, 12.42, 12.45], [2.57, 14.27, 12.52], [4.3, 10.77, 12.53], [0.93, 9.02, 12.56], [6.14, 7.22, 12.51], [5.41, 9.07, 13.75], [8.57, 10.74, 13.87], [3.26, 12.48, 13.84], [1.97, 7.44, 13.96], [6.87, 13.97, 13.96], [3.87, 8.18, 15.15], [5.02, 13.14, 15.13], [1.3, 12.09, 15.11], [6.96, 9.88, 15.32], [8.39, 13.69, 15.8], [0.99, 7.01, 16.05], [4.57, 15.08, 16.31], [5.46, 11.25, 16.5], [3.64, 9.8, 16.88], [7.91, 8.48, 17.0], [1.76, 11.2, 17.2], [2.77, 6.46, 17.52], [6.73, 6.67, 18.0], [7.44, 13.68, 18.04], [8.9, 9.96, 18.53], [5.78, 12.07, 18.65], [1.85, 13.16, 18.54], [3.61, 8.29, 18.72], [9.01, 13.94, 19.84], [5.45, 7.42, 19.87], [3.73, 12.55, 19.89], [7.21, 10.79, 19.95], [1.91, 9.05, 20.03], [1.08, 7.22, 21.21], [6.35, 9.05, 21.27], [4.59, 14.26, 21.25], [2.89, 10.8, 21.27], [8.1, 12.43, 21.36], [2.85, 6.46, 22.61], [8.04, 8.16, 22.66], [6.33, 13.36, 22.61], [4.61, 9.92, 22.62], [1.21, 11.72, 22.64], [8.95, 9.89, 24.0], [3.72, 8.2, 23.98], [5.47, 11.64, 23.99], [7.19, 6.47, 24.04], [2.07, 13.38, 24.04], [7.21, 10.77, 25.34], [5.45, 7.33, 25.35], [8.93, 5.61, 25.37], [2.02, 9.07, 25.35], [3.78, 12.49, 25.39], [6.33, 9.05, 26.7], [8.07, 12.49, 26.72], [9.79, 7.31, 26.74], [4.64, 5.61, 26.74], [2.89, 10.77, 26.75], [8.04, 8.16, 28.06], [2.9, 6.47, 28.06], [4.63, 9.9, 28.1], [6.38, 13.36, 28.12], [9.77, 11.66, 28.12], [8.87, 9.88, 29.4], [3.75, 8.16, 29.44], [5.49, 11.63, 29.45], [2.08, 13.39, 29.47], [7.24, 6.46, 29.49], [2.01, 9.09, 30.73], [7.18, 10.73, 30.81], [5.45, 7.25, 30.82], [3.78, 12.47, 30.83], [9.03, 5.69, 30.88], [8.29, 12.41, 32.05], [2.86, 10.76, 32.13], [6.15, 9.02, 32.15], [4.79, 5.44, 32.23], [9.75, 7.56, 32.26], [0.9, -1.56, 15.95]]}, "notes_on_the_results": {"doubts": ["For As in place of Si, with one Si vacancy, at the boundary: the final single point at its highest point along [310] may be in another electronic state than the one that was relaxed, or differ by its mesh. Its largest force is 0.01 eV/Å."]}, "run_times": ["search for forms and paths on the learned potential PET-MAD, 2 runs (251 atoms): 110 to 8,846 s each on 16 vCPUs (AMD EPYC, Intel Xeon).", "r²SCAN relaxations of forms, paths and saddles in the DFT code, 92 runs (215 to 251 atoms): 196 to 10,294 s each on 16 vCPUs (AMD EPYC, Intel Xeon).", "search for forms and paths on the learned potential PET-MAD, 13 runs (215 to 251 atoms): 4 to 767 s each on 8 vCPUs (AMD EPYC).", "r²SCAN single point, with a search for lower electronic states, in the DFT code, 8 runs (215 to 252 atoms): 17 to 43 s each on one H200.", "r²SCAN single point, with a search for lower electronic states, in the DFT code, 11 runs (251 atoms): 34 to 52 s each on one H100.", "HSE06 stresses of the perfect crystal, for its lattice, in the DFT code (2 atoms): 7 s on 16 vCPUs (AMD EPYC).", "HSE06 single point, with a search for lower electronic states, in the DFT code, 5 runs (215 to 252 atoms): 27 to 51 s each on one H200.", "HSE06 single point, with a search for lower electronic states, in the DFT code, 4 runs (216 to 251 atoms): 27 to 50 s each on one H100.", "r²SCAN electronic permittivity of the perfect crystal (2 atoms): 3 s on 16 vCPUs (AMD EPYC).", "DD-PBE0 stresses of the perfect crystal, for its lattice, in the DFT code (2 atoms): 12 s on 16 vCPUs (AMD EPYC).", "DD-PBE0 single point, with a search for lower electronic states, in the DFT code, 6 runs (215 to 252 atoms): 28 to 40 s each on one H200.", "DD-PBE0 single point, with a search for lower electronic states, in the DFT code, 3 runs (251 atoms): 45 to 51 s each on one H100.", "PBEsol stresses of the perfect crystal, for its lattice, in the DFT code (2 atoms): 3 s on 16 vCPUs (AMD EPYC).", "PBEsol single point, with a search for lower electronic states, in the DFT code (251 atoms): 18 s on one H200.", "PBEsol single point, with a search for lower electronic states, in the DFT code, 4 runs (251 to 252 atoms): 16 to 26 s each on one H100.", "r²SCAN band edges of the perfect crystal (2 atoms): 3 s on 16 vCPUs (AMD EPYC).", "HSE06 band edges of the perfect crystal (2 atoms): 5 s on 16 vCPUs (AMD EPYC).", "DD-PBE0 band edges of the perfect crystal (2 atoms): 5 s on 16 vCPUs (AMD EPYC).", "PBEsol band edges of the perfect crystal (2 atoms): 3 s on 16 vCPUs (AMD EPYC).", "PBEsol single point, with a search for lower electronic states, in the DFT code, 3 runs (215 to 216 atoms): 182 to 634 s each on 8 vCPUs (AMD EPYC).", "PBEsol single point, with a search for lower electronic states, in the DFT code, in which at least one calculation stopped for want of memory (215 atoms): 534 s on 8 vCPUs (AMD EPYC).", "PBEsol single point, with a search for lower electronic states, in the DFT code (215 atoms): 275 s on 16 vCPUs (AMD EPYC).", "r²SCAN single point, with a search for lower electronic states, in the DFT code (216 atoms): 206 s on 16 vCPUs (AMD EPYC)."]}